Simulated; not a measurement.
{"material": "Cmcm CrB(010) on P2₁/c SrBiO₃(010)", "family": "metals on semiconductors and insulators", "design": {"substrate": "SrBiO3", "film": "CrB", "fit": 1}, "method": "One abrupt interface between two stoichiometric slabs in vacuum, at 0 K, with the film strained to the substrate. Indices are on the axes of each space group's standard setting. Each crystal was relaxed beforehand in r²SCAN+rVV10 in VASP. The learned potential PET-MAD ranked its faces and endings, and with D3 chose the arrangement, and but for magnetic metals and some other magnets set the film's thinning and inner displacements and each slab's far face, which DFT holds as they are. r²SCAN+rVV10 in our DFT code (PAW, 480 eV, dipole correction) relaxed up to 6 Å on each side of the interface, and the same atoms of each slab alone, for up to three pairs of endings. The values are those of the pair with the highest work of separation less the cost of its two cuts, which is the potential's less what the bare slabs gain in DFT. Band edges are those of the unstrained bulk crystals in HSE06, plus any spin–orbit shift from r²SCAN in VASP, lined up by the atoms' potentials in each slab's middle, and followed to the interface along any field there.", "check_against_measurements": {"summary": "The barriers were compared with published measurements on 249 pairs, whatever face was measured and with a pair's two barriers related by its measured gap, and were 0.45 eV off for electrons and 0.53 for holes (root mean square), with the largest misses on wide gaps. Their differences between two substrates under one metal beat predicting none, though for electrons only narrowly without the gaps of over 5 eV, but those between two metals on one substrate didn't: they were 0.44 eV off against 0.38, though 70% of those measured at 0.2 eV or more had the right sign. The works were compared with those of 62 pairs, mostly from liquid drops on ceramics or glass and then raised by 28% (the median by which the solid metals' calculated surface energies exceed their liquids' measured surface tensions), and were 0.76 J/m² too high on average, most of all on nitrides, SiC and diamond, and their differences were worse than predicting none (1.04 against 0.54 J/m²). The dipole is unchecked. Where two metals' barriers were calculated to differ by 0.65 eV or more, the measured difference was typically a third of that, so a ranking of metals is the calculation's, and may not hold in real contacts. The 25 electron barriers that were calculated at 0.6 eV or less, with 1.5 eV or more for holes, were 0.5 eV too low on average. About a fifth of the library was added after this comparison: most of its magnets, ordered alloys and semimetals, every crystal of over 24 atoms, and those with Pr, Nd or a noble gas. Eleven electron barriers with those metals, seven of them Cr's, were then 0.77 eV off, or 0.43 without Cr on BN, which was 2.2 eV too low. Three more were stopped unfinished.", "properties": {"electron barrier": {"bar": "missed, with an error in a change of substrate of 0.63 eV, against a bar of 0.40 and 1.31 for predicting no change", "least_change_taken_as_resolved": "0.65 eV"}, "hole barrier": {"bar": "missed, with an error in a change of substrate of 0.80 eV, against a bar of 0.40 and 1.71 for predicting no change", "least_change_taken_as_resolved": "0.8 eV"}}, "failed": {"a barrier's change between two metals on one substrate": "an error of 0.44 eV, against a bar of 0.40 and 0.38 for predicting no change", "work of separation": "an error in a change of 1.04 J/m², against a bar of 0.45 and 0.54 for predicting no change"}}, "known_limit": "Against measurements of liquid metals on crystals with a gap, this method's works of separation did worse than predicting no change. They are those of ideal, clean faces, and can be many times the measured ones, above all on diamond, SiC and nitrides.", "warnings": ["Spin–orbit coupling may close or invert SrBiO₃'s gap, which these edges don't allow for, so they may be out by a few tenths of an eV.", "Nothing tests how far the two crystals would react in time, or whether this interface could be grown. Other faces, endings or oxygen contents can give very different values."], "substrate": {"formula": "SrBiO3", "space_group": "P2_1/c", "lattice_lengths_A": [5.937, 6.121, 10.35], "face": "(010)", "cells_in_the_ending": 1, "outer_planes_before_relaxing": "O₂, SrO at 1.0 Å, Bi₂O at 1.4 Å, Sr at 1.6 Å", "on_the_relaxed_bare_face": "each element's outermost atom lies at a depth of 0.0 Å for O, 0.7 Å for Sr and 0.8 Å for Bi", "hse06_gap_eV": 1.09, "r2scan_rvv10_gap_without_spin_orbit_coupling_eV": 0.68, "spin_orbit_coupling_included": true, "bare_ionisation_energy_eV": 5.26, "bare_electron_affinity_eV": 4.17}, "film": {"formula": "CrB", "space_group": "Cmcm", "lattice_lengths_A": [2.905, 7.79, 2.899], "face": "(010)", "cells_in_the_ending": 1, "outer_planes_before_relaxing": "Cr, B at 0.6 Å, B at 1.6 Å, Cr at 2.3 Å", "on_the_relaxed_bare_face": "each element's outermost atom lies at a depth of 0.0 Å for Cr and 0.4 Å for B", "note": "The lattice lengths are the unstrained crystal's, and the bare levels the strained film's.", "bare_work_function_eV": 4.27}, "fit": "6 cells of CrB(010) on 1 of SrBiO₃(010), with [100] along [100], in 50.3 Å² and 152 atoms; the film is strained by +2.2% and −2.5% in the plane and +0.1% along its normal", "values": {"electron_barrier_eV": 0.27, "hole_barrier_eV": 0.82, "work_of_separation_J_per_m2": 3.12, "shortest_distance_across_A": 1.69, "interface_dipole_eV": -0.18}, "standard_errors": {"work_of_separation_J_per_m2": 0.01, "electron_barrier_eV": 0.28, "hole_barrier_eV": 0.28, "interface_dipole_eV": 0.24, "shortest_distance_across_A": 0.02}, "definitions": {"electron_barrier_eV": "The substrate's conduction edge less the Fermi level.", "hole_barrier_eV": "The Fermi level less the substrate's valence edge.", "work_of_separation_J_per_m2": "The energy to part the interface into two relaxed slabs, with the film still strained.", "shortest_distance_across_A": "The shortest distance between an atom of the substrate and one of the film.", "interface_dipole_eV": "How far joining raises the film's levels against the substrate's, from where a common vacuum level puts them.", "standard_errors": "Rough allowances for tied endings, a field in a slab, charge in r²SCAN's bands or a semimetal's gap on the k-mesh. They aren't statistical, and leave out the method's own error."}, "search": ["the learned potential PET-MAD, with D3's dispersion, relaxed 32 placings of 4 pairs of endings, and has a work of separation of 3.42 J/m² for this one", "SrBiO₃ ends, before relaxing and in one cell of its face, in O₂, SrO at 1.0 Å, Bi₂O at 1.4 Å, Sr at 1.6 Å", "CrB ends, before relaxing and in one cell of its face, in Cr, B at 0.6 Å, B at 1.6 Å, Cr at 2.3 Å"], "other_endings": ["in the same DFT with SrBiO₃ ending in O, O at 0.6 Å, SrO at 1.6 Å, Bi₂O at 2.0 Å (the cut goes through a plane of O₂, and leaves it partly filled, with O), which ranks 0.05 J/m² behind: electron barrier −0.28 eV, hole barrier 1.37 eV, dipole +0.30 eV and work of separation 3.09 J/m², with a bare ionisation energy of 5.34 eV for SrBiO₃ and Cr–O nearest across (its joined cell's furthest atom, of O, moved 2.95 Å; less sure, for charge in r²SCAN's own bands, a negative barrier, a rearranged joined cell and the start of a reaction or of mixing)", "in the same DFT with CrB ending in B, Cr at 0.6 Å, Cr at 2.3 Å, B at 2.9 Å, which ranks 0.77 J/m² behind: electron barrier 0.00 eV, hole barrier 1.09 eV, dipole +0.82 eV and work of separation 2.21 J/m², with a bare work function of 5.00 eV for CrB and B–O nearest across (its joined cell's furthest atom, of O, moved 1.56 Å; less sure, for charge in r²SCAN's own bands, a rearranged joined cell and the start of a reaction or of mixing)", "another pair of endings ties with the first, in this ranking or in the potential's alone, so its values could have come first"], "bonding": "shortest distance across 1.69 Å (Cr–O, the film's atom first); contacts within 1.17 times their covalent radii and 0.7 Å of both atoms' shortest: Cr–O 7.9 per nm² at 1.69–1.93 Å, Cr–Bi 4.0 per nm² at 2.80–2.90 Å", "structure": {"cell_A": [[5.937, 0.0, 0.0], [-0.0, 8.479, 0.0], [0.0, 0.0, 48.0]], "symbols": "O O Sr O Bi Bi O Sr O O O O Sr O Bi Bi O Sr O O O O Sr O Bi Bi O Sr O O O O Sr O Bi Bi O Sr O O O O Sr O Bi Bi O Sr O O O O Sr O Bi Bi O Sr O O O O Sr O Bi Bi O Sr O O O O Sr O Bi Bi O Sr O O Cr B B Cr Cr B B Cr Cr B B Cr Cr B B Cr Cr B B Cr Cr B B Cr Cr B B Cr Cr B B Cr Cr B B Cr Cr B B Cr Cr B B Cr Cr B B Cr Cr B B Cr Cr B B Cr Cr B B Cr Cr B B Cr Cr B B Cr Cr B B Cr", "substrate_atoms": 80, "positions_from_the_learned_potential_A": [[2.2, 4.13, 6.51], [2.02, 0.18, 6.58], [3.01, 6.36, 7.18], [5.59, 2.02, 7.16], [0.25, 0.07, 7.56], [0.3, 4.19, 7.25], [0.53, 6.46, 7.62], [3.16, 2.16, 7.55], [4.3, 8.16, 8.41], [4.08, 4.81, 8.8], [0.99, 0.39, 9.44], [1.09, 3.92, 9.27], [5.82, 6.31, 10.12], [3.49, 2.25, 10.14], [2.94, 4.28, 10.42], [2.95, 0.02, 10.47], [2.32, 6.28, 10.73], [0.01, 2.21, 10.76], [4.69, 4.68, 11.61], [4.83, 7.99, 11.74], [1.86, 3.75, 12.19], [1.72, 0.44, 12.33], [3.05, 6.37, 13.19], [5.32, 2.02, 13.24], [0.0, 0.0, 13.5], [5.94, 4.24, 13.5], [0.62, 6.46, 13.75], [2.89, 2.11, 13.81], [4.22, 8.04, 14.67], [4.08, 4.73, 14.8], [1.11, 0.49, 15.25], [1.25, 3.8, 15.39], [5.86, 6.35, 16.25], [3.58, 2.22, 16.3], [2.97, 4.24, 16.56], [2.97, 0.0, 16.56], [2.35, 6.26, 16.81], [0.08, 2.13, 16.87], [4.69, 4.68, 17.73], [4.83, 7.99, 17.86], [1.86, 3.75, 18.31], [1.72, 0.44, 18.45], [3.05, 6.37, 19.31], [5.32, 2.02, 19.36], [0.0, 0.0, 19.62], [5.94, 4.24, 19.62], [0.62, 6.46, 19.87], [2.89, 2.11, 19.93], [4.22, 8.04, 20.79], [4.08, 4.73, 20.92], [1.11, 0.49, 21.37], [1.25, 3.8, 21.51], [5.86, 6.35, 22.37], [3.58, 2.22, 22.42], [2.97, 4.24, 22.68], [2.97, 0.0, 22.68], [2.35, 6.26, 22.93], [0.08, 2.13, 22.99], [4.69, 4.68, 23.85], [4.83, 7.99, 23.98], [1.86, 3.75, 24.44], [1.72, 0.44, 24.57], [3.15, 6.4, 25.51], [5.43, 2.13, 25.75], [0.04, 8.43, 25.75], [0.09, 4.28, 25.69], [0.82, 6.35, 26.06], [2.94, 2.1, 25.94], [4.17, 7.93, 27.58], [4.15, 4.89, 27.35], [1.39, 0.25, 27.77], [1.4, 3.83, 27.56], [0.07, 6.36, 28.42], [3.62, 2.17, 28.29], [3.01, 4.11, 28.9], [3.0, 0.23, 29.07], [2.31, 6.5, 29.84], [0.03, 2.07, 28.52], [5.5, 4.18, 29.86], [5.45, 8.0, 30.24], [2.5, 5.18, 41.49], [1.01, 3.77, 41.08], [1.01, 5.18, 39.98], [5.47, 3.77, 39.35], [1.01, 5.19, 37.73], [5.46, 3.77, 37.12], [5.46, 5.18, 36.09], [1.01, 3.77, 35.48], [2.49, 5.18, 33.85], [1.0, 3.76, 33.2], [1.0, 5.2, 32.2], [5.47, 3.85, 31.5], [5.47, 5.18, 41.49], [3.98, 3.77, 41.08], [3.98, 5.18, 39.98], [2.5, 3.77, 39.35], [3.98, 5.19, 37.73], [2.5, 3.77, 37.12], [2.5, 5.18, 36.09], [3.98, 3.77, 35.48], [5.46, 5.17, 33.86], [4.0, 3.77, 33.2], [3.99, 5.21, 32.19], [2.52, 3.76, 31.67], [2.5, 8.01, 41.49], [1.01, 6.6, 41.08], [1.01, 8.01, 39.98], [5.47, 6.6, 39.35], [1.01, 8.01, 37.73], [5.46, 6.6, 37.12], [5.46, 8.01, 36.09], [1.01, 6.6, 35.5], [2.49, 8.01, 33.89], [1.01, 6.59, 33.25], [1.1, 8.01, 32.28], [5.45, 6.75, 31.63], [5.47, 8.01, 41.49], [3.98, 6.6, 41.08], [3.98, 8.01, 39.98], [2.5, 6.6, 39.35], [3.98, 8.01, 37.73], [2.5, 6.6, 37.12], [2.5, 8.01, 36.09], [3.98, 6.59, 35.5], [5.47, 8.02, 33.87], [3.97, 6.59, 33.26], [3.88, 8.0, 32.29], [2.46, 6.57, 31.54], [2.5, 2.36, 41.49], [1.01, 0.95, 41.08], [1.01, 2.36, 39.98], [5.47, 0.95, 39.35], [1.01, 2.36, 37.73], [5.46, 0.94, 37.12], [5.46, 2.36, 36.09], [1.01, 0.95, 35.49], [2.5, 2.37, 33.84], [1.01, 0.97, 33.22], [0.98, 2.35, 32.09], [5.47, 0.79, 31.65], [5.47, 2.36, 41.49], [3.98, 0.95, 41.08], [3.98, 2.36, 39.98], [2.5, 0.95, 39.35], [3.98, 2.36, 37.73], [2.5, 0.94, 37.12], [2.5, 2.36, 36.09], [3.98, 0.95, 35.49], [5.47, 2.37, 33.85], [3.98, 0.97, 33.22], [4.04, 2.35, 32.12], [2.52, 0.95, 31.66]], "relaxed_positions_A": [[2.2, 4.13, 6.51], [2.02, 0.18, 6.58], [3.01, 6.36, 7.18], [5.59, 2.02, 7.16], [0.25, 0.07, 7.56], [0.3, 4.19, 7.25], [0.53, 6.46, 7.62], [3.16, 2.16, 7.55], [4.3, 8.16, 8.41], [4.08, 4.81, 8.8], [0.99, 0.39, 9.44], [1.09, 3.92, 9.27], [5.82, 6.31, 10.12], [3.49, 2.25, 10.14], [2.94, 4.28, 10.42], [2.95, 0.02, 10.47], [2.32, 6.28, 10.73], [0.01, 2.21, 10.76], [4.69, 4.68, 11.61], [4.83, 7.99, 11.74], [1.86, 3.75, 12.19], [1.72, 0.44, 12.33], [3.05, 6.37, 13.19], [5.32, 2.02, 13.24], [0.0, 0.0, 13.5], [5.94, 4.24, 13.5], [0.62, 6.46, 13.75], [2.89, 2.11, 13.81], [4.22, 8.04, 14.67], [4.08, 4.73, 14.8], [1.11, 0.49, 15.25], [1.25, 3.8, 15.39], [5.86, 6.35, 16.25], [3.58, 2.22, 16.3], [2.97, 4.24, 16.56], [2.97, 0.0, 16.56], [2.35, 6.26, 16.81], [0.08, 2.13, 16.87], [4.69, 4.68, 17.73], [4.83, 7.99, 17.86], [1.86, 3.75, 18.31], [1.72, 0.44, 18.45], [3.05, 6.37, 19.31], [5.32, 2.02, 19.36], [0.0, 0.0, 19.62], [5.94, 4.24, 19.62], [0.62, 6.46, 19.87], [2.89, 2.11, 19.93], [4.22, 8.04, 20.79], [4.08, 4.73, 20.92], [1.11, 0.49, 21.37], [1.25, 3.8, 21.51], [5.86, 6.35, 22.37], [3.58, 2.22, 22.42], [2.97, 4.24, 22.68], [2.97, 0.0, 22.68], [2.35, 6.26, 22.93], [0.08, 2.13, 22.99], [4.69, 4.68, 23.85], [4.83, 7.99, 23.98], [1.86, 3.75, 24.44], [1.72, 0.44, 24.57], [3.18, 6.41, 25.52], [5.43, 2.14, 25.74], [0.06, 8.41, 25.76], [0.11, 4.3, 25.69], [0.89, 6.35, 26.09], [2.96, 2.1, 25.94], [4.15, 7.93, 27.6], [4.15, 4.88, 27.38], [1.36, 0.23, 27.83], [1.4, 3.84, 27.56], [0.09, 6.36, 28.43], [3.58, 2.17, 28.32], [3.0, 4.12, 28.9], [2.98, 0.19, 29.1], [2.32, 6.47, 29.87], [-0.0, 2.08, 28.48], [5.48, 4.14, 29.88], [5.44, 7.97, 30.26], [2.49, 5.19, 41.56], [1.0, 3.77, 41.15], [1.0, 5.19, 40.05], [5.46, 3.77, 39.41], [1.01, 5.19, 37.8], [5.46, 3.77, 37.19], [5.46, 5.19, 36.16], [1.0, 3.77, 35.53], [2.49, 5.17, 33.91], [0.99, 3.76, 33.23], [0.98, 5.21, 32.26], [5.46, 3.84, 31.55], [5.46, 5.19, 41.56], [3.97, 3.77, 41.15], [3.97, 5.19, 40.05], [2.49, 3.77, 39.41], [3.97, 5.19, 37.8], [2.49, 3.77, 37.19], [2.49, 5.19, 36.16], [3.97, 3.77, 35.53], [5.46, 5.17, 33.91], [3.99, 3.76, 33.23], [3.99, 5.22, 32.25], [2.5, 3.77, 31.74], [2.49, 8.01, 41.56], [1.0, 6.6, 41.15], [1.0, 8.01, 40.05], [5.46, 6.6, 39.41], [1.01, 8.01, 37.8], [5.46, 6.6, 37.19], [5.46, 8.01, 36.16], [1.0, 6.6, 35.54], [2.49, 8.01, 33.95], [1.0, 6.59, 33.3], [1.08, 8.0, 32.33], [5.44, 6.76, 31.68], [5.46, 8.01, 41.56], [3.97, 6.6, 41.15], [3.97, 8.01, 40.05], [2.49, 6.6, 39.41], [3.97, 8.01, 37.8], [2.49, 6.6, 37.19], [2.49, 8.01, 36.16], [3.97, 6.6, 35.54], [5.46, 8.02, 33.93], [3.97, 6.59, 33.3], [3.88, 7.99, 32.34], [2.45, 6.57, 31.61], [2.49, 2.36, 41.56], [1.0, 0.95, 41.15], [1.0, 2.36, 40.05], [5.46, 0.95, 39.41], [1.01, 2.36, 37.8], [5.46, 0.95, 37.19], [5.46, 2.36, 36.16], [1.0, 0.95, 35.54], [2.49, 2.38, 33.91], [1.0, 0.97, 33.27], [0.95, 2.35, 32.16], [5.45, 0.78, 31.7], [5.46, 2.36, 41.56], [3.97, 0.95, 41.15], [3.97, 2.36, 40.05], [2.49, 0.95, 39.41], [3.97, 2.36, 37.8], [2.49, 0.95, 37.19], [2.49, 2.36, 36.16], [3.97, 0.95, 35.54], [5.46, 2.38, 33.9], [3.98, 0.97, 33.27], [4.03, 2.35, 32.17], [2.5, 0.95, 31.76]], "largest_force_eV_per_A": 0.037}, "run_times": ["structure search with the learned potential PET-MAD and D3 (152 atoms): 410 s on 16 vCPUs (AMD EPYC).", "r²SCAN+rVV10 potentials and edges of a bulk crystal in our DFT code (20 atoms): 9 s on 16 vCPUs (AMD EPYC).", "HSE06 band edges of a bulk crystal in our DFT code (20 atoms): 9 s on 60 vCPUs (AMD EPYC).", "r²SCAN+rVV10 relaxation of a slab in our DFT code, 8 runs (72 to 152 atoms): 87 to 1,649 s each on 16 vCPUs (AMD EPYC, Intel Xeon).", "r²SCAN+rVV10 single point of a slab in our DFT code, 7 runs (72 to 152 atoms): 85 to 920 s each on 16 vCPUs (AMD EPYC, Intel Xeon)."]}